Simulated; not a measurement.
{"series": "Ordered monolayers: R–NH₂ → RNH₂*; bare rutile SnO₂(110); 2.33 molecules per nm²", "what_changes": "the tail", "about": "These values are gathered from the members' own records, and the series may have further members that aren't given here. A pair of members is compared in the methods that have both. The methods disagree on it if two put it in opposite orders, each by more than any stated margin, and it's otherwise too close to tell if one is within that margin. Signs are counted likewise. A percentage is null where the mean size is within the margin. Agreement between methods doesn't show that they're right.", "quantities": [{"quantity": "the energy of the equation, per molecule, in eV", "methods_and_checks": ["Plane-wave PAW DFT in VASP 6.6.1, at 0 K with no vibrations. rev-vdW-DF2 relaxed the structures, and r²SCAN+rVV10, optB88-vdW and BEEF-vdW are single points on those. These calculations missed our marks against measured monolayers, as their changes of work function are off by 69 to 87%, mostly too negative, and their energies are unchecked. A second, harder search of 55 random layers found a packing over 0.1 eV lower for 3 of them, by up to 0.3 eV (16%). It moved their changes of work function, which depend strongly on the packing, by about 0.14 eV (12%) on average, and by up to 1.6 eV."], "members": [{"member": "R = butyl", "rev-vdW-DF2": -2.14, "r²SCAN+rVV10": -2.33, "optB88-vdW": -2.32, "BEEF-vdW": -1.74}, {"member": "R = octyl", "rev-vdW-DF2": -2.53, "r²SCAN+rVV10": -2.76, "optB88-vdW": -2.86, "BEEF-vdW": -2.03}, {"member": "R = 1H,1H,2H,2H-perfluorodecyl", "rev-vdW-DF2": -2.59, "r²SCAN+rVV10": -2.95, "optB88-vdW": -3.14, "BEEF-vdW": -2.35}, {"member": "R = dodecyl", "rev-vdW-DF2": -2.88, "r²SCAN+rVV10": -3.12, "optB88-vdW": -3.35, "BEEF-vdW": -2.3}, {"member": "R = octadecyl", "rev-vdW-DF2": -3.41, "r²SCAN+rVV10": -3.66, "optB88-vdW": -4.09, "BEEF-vdW": -2.72}], "agreement": {"margin": 0.1, "all methods": {"on_each_member's_sign": {"agree": 5, "disagree": 0}, "on_each_pair's_order": {"agree": 8, "disagree": 0, "too_close_to_tell": 2}}, "r²SCAN+rVV10 against rev-vdW-DF2": {"on_each_member's_sign": {"agree": 5, "disagree": 0}, "on_each_pair's_order": {"agree": 9, "disagree": 0, "too_close_to_tell": 1}, "mean_difference": -0.254, "mean_absolute_difference_as_percent_of_the_mean_size": 9.4, "mean_absolute_difference_in_changes_between_members_as_percent_of_their_mean_size": 12.5}, "optB88-vdW against rev-vdW-DF2": {"on_each_member's_sign": {"agree": 5, "disagree": 0}, "on_each_pair's_order": {"agree": 9, "disagree": 0, "too_close_to_tell": 1}, "mean_difference": -0.442, "mean_absolute_difference_as_percent_of_the_mean_size": 16.3, "mean_absolute_difference_in_changes_between_members_as_percent_of_their_mean_size": 42.2}, "BEEF-vdW against rev-vdW-DF2": {"on_each_member's_sign": {"agree": 5, "disagree": 0}, "on_each_pair's_order": {"agree": 8, "disagree": 0, "too_close_to_tell": 2}, "mean_difference": 0.482, "mean_absolute_difference_as_percent_of_the_mean_size": 17.8, "mean_absolute_difference_in_changes_between_members_as_percent_of_their_mean_size": 37.4}}}, {"quantity": "the change of work function, in eV", "methods_and_checks": ["Plane-wave PAW DFT in VASP 6.6.1, at 0 K with no vibrations. rev-vdW-DF2 relaxed the structures, and r²SCAN+rVV10, optB88-vdW and BEEF-vdW are single points on those. These calculations missed our marks against measured monolayers, as their changes of work function are off by 69 to 87%, mostly too negative, and their energies are unchecked. A second, harder search of 55 random layers found a packing over 0.1 eV lower for 3 of them, by up to 0.3 eV (16%). It moved their changes of work function, which depend strongly on the packing, by about 0.14 eV (12%) on average, and by up to 1.6 eV."], "members": [{"member": "R = butyl", "rev-vdW-DF2": -2.04, "r²SCAN+rVV10": -2.1, "optB88-vdW": -2.04, "BEEF-vdW": -2.02}, {"member": "R = octyl", "rev-vdW-DF2": -2.2, "r²SCAN+rVV10": -2.26, "optB88-vdW": -2.2, "BEEF-vdW": -2.18}, {"member": "R = 1H,1H,2H,2H-perfluorodecyl", "rev-vdW-DF2": -1.42, "r²SCAN+rVV10": -1.46, "optB88-vdW": -1.42, "BEEF-vdW": -1.41}, {"member": "R = dodecyl", "rev-vdW-DF2": -2.22, "r²SCAN+rVV10": -2.28, "optB88-vdW": -2.22, "BEEF-vdW": -2.2}, {"member": "R = octadecyl", "rev-vdW-DF2": -2.18, "r²SCAN+rVV10": -2.24, "optB88-vdW": -2.19, "BEEF-vdW": -2.16}], "agreement": {"margin": 0.3, "all methods": {"on_each_member's_sign": {"agree": 5, "disagree": 0}, "on_each_pair's_order": {"agree": 4, "disagree": 0, "too_close_to_tell": 6}}, "r²SCAN+rVV10 against rev-vdW-DF2": {"on_each_member's_sign": {"agree": 5, "disagree": 0}, "on_each_pair's_order": {"agree": 4, "disagree": 0, "too_close_to_tell": 6}, "mean_difference": -0.056, "mean_absolute_difference_as_percent_of_the_mean_size": 2.8, "mean_absolute_difference_in_changes_between_members_as_percent_of_their_mean_size": 2.3}, "optB88-vdW against rev-vdW-DF2": {"on_each_member's_sign": {"agree": 5, "disagree": 0}, "on_each_pair's_order": {"agree": 4, "disagree": 0, "too_close_to_tell": 6}, "mean_difference": -0.002, "mean_absolute_difference_as_percent_of_the_mean_size": 0.1, "mean_absolute_difference_in_changes_between_members_as_percent_of_their_mean_size": 1.1}, "BEEF-vdW against rev-vdW-DF2": {"on_each_member's_sign": {"agree": 5, "disagree": 0}, "on_each_pair's_order": {"agree": 4, "disagree": 0, "too_close_to_tell": 6}, "mean_difference": 0.018, "mean_absolute_difference_as_percent_of_the_mean_size": 0.9, "mean_absolute_difference_in_changes_between_members_as_percent_of_their_mean_size": 1.1}}}]}